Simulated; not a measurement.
{"material": "Fm-3m Ca(100) on Pm-3m CsPbBr₃(100)", "family": "metals on semiconductors and insulators", "design": {"substrate": "CsPbBr3 Pm-3m", "film": "Ca", "fit": 1}, "method": "One abrupt interface between two stoichiometric slabs in vacuum, at 0 K, with the film strained to the substrate. Indices are on the axes of each space group's standard setting. Each crystal was relaxed beforehand in r²SCAN+rVV10 in VASP. The learned potential PET-MAD ranked its faces and endings, and with D3 chose the arrangement, and but for magnetic metals and some other magnets set the film's thinning and inner displacements and each slab's far face, which DFT holds as they are. r²SCAN+rVV10 in our DFT code (PAW, 480 eV, dipole correction) relaxed up to 6 Å on each side of the interface, and the same atoms of each slab alone, for up to three pairs of endings. The values are those of the pair with the highest work of separation less the cost of its two cuts, which is the potential's less what the bare slabs gain in DFT. Band edges are those of the unstrained bulk crystals in HSE06, plus any spin–orbit shift, lined up by the atoms' potentials in each slab's middle, and followed to the interface along any field there. The spin–orbit shifts of CsPbBr₃ are HSE06's own, on that build. They're how far the whole zone's edges move, against the mean potential, when the coupling is turned on.", "check_against_measurements": {"summary": "The barriers were compared with published measurements on 249 pairs, whatever face was measured and with a pair's two barriers related by its measured gap, and were 0.45 eV off for electrons and 0.53 for holes (root mean square), with the largest misses on wide gaps. Their differences between two substrates under one metal beat predicting none, though for electrons only narrowly without the gaps of over 5 eV, but those between two metals on one substrate didn't: they were 0.44 eV off against 0.38, though 70% of those measured at 0.2 eV or more had the right sign. The works were compared with those of 62 pairs, mostly from liquid drops on ceramics or glass and then raised by 28% (the median by which the solid metals' calculated surface energies exceed their liquids' measured surface tensions), and were 0.76 J/m² too high on average, most of all on nitrides, SiC and diamond, and their differences were worse than predicting none (1.04 against 0.54 J/m²). The dipole is unchecked. Where two metals' barriers were calculated to differ by 0.65 eV or more, the measured difference was typically a third of that, so a ranking of metals is the calculation's, and may not hold in real contacts. The 25 electron barriers that were calculated at 0.6 eV or less, with 1.5 eV or more for holes, were 0.5 eV too low on average. About a fifth of the library was added after this comparison: most of its magnets, ordered alloys and semimetals, every crystal of over 24 atoms, and those with Pr, Nd or a noble gas. Eleven electron barriers with those metals, seven of them Cr's, were then 0.77 eV off, or 0.43 without Cr on BN, which was 2.2 eV too low. Three more were stopped unfinished.", "properties": {"electron barrier": {"bar": "missed, with an error in a change of substrate of 0.63 eV, against a bar of 0.40 and 1.31 for predicting no change", "least_change_taken_as_resolved": "0.65 eV"}, "hole barrier": {"bar": "missed, with an error in a change of substrate of 0.80 eV, against a bar of 0.40 and 1.71 for predicting no change", "least_change_taken_as_resolved": "0.8 eV"}}, "failed": {"a barrier's change between two metals on one substrate": "an error of 0.44 eV, against a bar of 0.40 and 0.38 for predicting no change", "work of separation": "an error in a change of 1.04 J/m², against a bar of 0.45 and 0.54 for predicting no change"}}, "known_limit": "Against measurements of liquid metals on crystals with a gap, this method's works of separation did worse than predicting no change. They are those of ideal, clean faces, and can be many times the measured ones, above all on diamond, SiC and nitrides.", "warnings": ["Nothing tests how far the two crystals would react in time, or whether this interface could be grown. Other faces, endings or oxygen contents can give very different values."], "caution": "Some of these results are doubtful; see the notes after them.", "substrate": {"formula": "CsPbBr3", "space_group": "Pm-3m", "lattice_lengths_A": [5.88, 5.88, 5.88], "face": "(100)", "cells_in_the_ending": 1, "outer_planes_before_relaxing": "PbBr₂, CsBr at 2.9 Å", "on_the_relaxed_bare_face": "each element's outermost atom lies at a depth of 0.0 Å for Br, 0.0 Å for Pb and 2.7 Å for Cs", "hse06_gap_eV": 0.8, "r2scan_rvv10_gap_without_spin_orbit_coupling_eV": 1.89, "spin_orbit_coupling_included": true, "bare_ionisation_energy_eV": 5.02, "bare_electron_affinity_eV": 4.23}, "film": {"formula": "Ca", "space_group": "Fm-3m", "lattice_lengths_A": [5.555, 5.555, 5.555], "face": "(100)", "cells_in_the_ending": 1, "outer_planes_before_relaxing": "Ca, Ca at 2.8 Å", "note": "The lattice lengths are the unstrained crystal's, and the bare levels the strained film's.", "bare_work_function_eV": 2.85}, "fit": "9 cells of Ca(100) on 4 of CsPbBr₃(100), with [01-1] along [010], in 138.3 Å² and 125 atoms; the film is strained by −0.2% and −0.2% in the plane and +0.2% along its normal", "values": {"electron_barrier_eV": null, "hole_barrier_eV": null, "work_of_separation_J_per_m2": 2.48, "shortest_distance_across_A": 2.76, "interface_dipole_eV": null}, "standard_errors": {"electron_barrier_eV": null, "hole_barrier_eV": null, "interface_dipole_eV": null}, "definitions": {"electron_barrier_eV": "The substrate's conduction edge less the Fermi level.", "hole_barrier_eV": "The Fermi level less the substrate's valence edge.", "work_of_separation_J_per_m2": "The energy to part the interface into two relaxed slabs, with the film still strained.", "shortest_distance_across_A": "The shortest distance between an atom of the substrate and one of the film.", "interface_dipole_eV": "How far joining raises the film's levels against the substrate's, from where a common vacuum level puts them.", "standard_errors": "Rough allowances for tied endings, a field in a slab, charge in r²SCAN's bands or a semimetal's gap on the k-mesh. They aren't statistical, and leave out the method's own error."}, "search": ["the learned potential PET-MAD, with D3's dispersion, relaxed 32 placings of 2 pairs of endings, and has a work of separation of 1.27 J/m² for this one", "CsPbBr₃ ends, before relaxing and in one cell of its face, in PbBr₂, CsBr at 2.9 Å"], "other_endings": null, "bonding": "shortest distance across 2.76 Å (Ca–Br, the film's atom first); contacts within 1.17 times their covalent radii and 0.7 Å of both atoms' shortest: Ca–Br 23.1 per nm² at 2.76–3.33 Å, Ca–Pb 16.6 per nm² at 3.00–3.50 Å", "structure": {"cell_A": [[11.761, 0.0, 0.0], [0.0, 11.761, 0.0], [0.0, 0.0, 48.0]], "symbols": "Cs Br Pb Br Br Cs Br Pb Br Br Cs Br Pb Br Br Cs Br Pb Br Br Cs Br Pb Br Br Cs Br Pb Br Br Cs Br Pb Br Br Cs Br Pb Br Br Cs Br Pb Br Br Cs Br Pb Br Br Cs Br Pb Br Br Cs Br Pb Br Br Cs Br Pb Br Br Cs Br Pb Br Br Cs Br Pb Br Br Cs Br Pb Br Br Ca Ca Ca Ca Ca Ca Ca Ca Ca Ca Ca Ca Ca Ca Ca Ca Ca Ca Ca Ca Ca Ca Ca Ca Ca Ca Ca Ca Ca Ca Ca Ca Ca Ca Ca Ca Ca Ca Ca Ca Ca Ca Ca Ca Ca", "substrate_atoms": 80, "positions_from_the_learned_potential_A": [[11.75, 11.76, 7.48], [2.91, 2.93, 6.82], [2.93, 2.94, 9.72], [11.75, 2.93, 9.92], [2.92, 11.76, 9.91], [0.0, 0.0, 12.79], [2.94, 2.94, 12.79], [2.94, 2.94, 15.73], [0.0, 2.94, 15.73], [2.94, 0.0, 15.73], [0.0, 0.0, 18.67], [2.94, 2.94, 18.67], [2.94, 2.94, 21.61], [0.0, 2.94, 21.61], [2.94, 0.0, 21.61], [11.75, 11.63, 24.12], [3.09, 3.09, 24.52], [2.82, 3.42, 27.8], [0.08, 2.66, 27.14], [2.84, 0.42, 27.39], [11.75, 5.88, 7.48], [2.91, 8.81, 6.82], [2.93, 8.82, 9.72], [11.75, 8.81, 9.92], [2.92, 5.88, 9.91], [0.0, 5.88, 12.79], [2.94, 8.82, 12.79], [2.94, 8.82, 15.73], [0.0, 8.82, 15.73], [2.94, 5.88, 15.73], [0.0, 5.88, 18.67], [2.94, 8.82, 18.67], [2.94, 8.82, 21.61], [0.0, 8.82, 21.61], [2.94, 5.88, 21.61], [0.12, 5.95, 24.11], [2.88, 8.79, 24.58], [1.79, 9.41, 27.88], [0.21, 6.3, 28.1], [4.29, 6.25, 28.21], [5.87, 11.76, 7.48], [8.79, 2.93, 6.82], [8.81, 2.94, 9.72], [5.87, 2.93, 9.92], [8.8, 11.76, 9.91], [5.88, 0.0, 12.79], [8.82, 2.94, 12.79], [8.82, 2.94, 15.73], [5.88, 2.94, 15.73], [8.82, 0.0, 15.73], [5.88, 0.0, 18.67], [8.82, 2.94, 18.67], [8.82, 2.94, 21.61], [5.88, 2.94, 21.61], [8.82, 0.0, 21.61], [5.92, 0.03, 24.1], [8.62, 2.91, 24.54], [9.12, 3.34, 27.8], [5.97, 2.68, 29.05], [9.23, 0.3, 27.51], [5.87, 5.88, 7.48], [8.79, 8.81, 6.82], [8.81, 8.82, 9.72], [5.87, 8.81, 9.92], [8.8, 5.88, 9.91], [5.88, 5.88, 12.79], [8.82, 8.82, 12.79], [8.82, 8.82, 15.73], [5.88, 8.82, 15.73], [8.82, 5.88, 15.73], [5.88, 5.88, 18.67], [8.82, 8.82, 18.67], [8.82, 8.82, 21.61], [5.88, 8.82, 21.61], [8.82, 5.88, 21.61], [5.9, 5.94, 24.21], [8.7, 8.85, 24.57], [10.48, 9.3, 27.68], [6.04, 10.37, 28.92], [7.84, 6.31, 28.14], [0.12, 4.47, 41.18], [2.08, 2.52, 38.48], [0.12, 4.48, 35.72], [2.01, 2.43, 32.85], [0.08, 4.18, 29.97], [4.04, 4.47, 41.18], [6.0, 2.52, 38.48], [4.04, 4.48, 35.72], [5.98, 2.51, 33.03], [4.02, 4.61, 30.53], [7.96, 4.47, 41.18], [9.92, 2.52, 38.48], [7.96, 4.48, 35.72], [9.93, 2.49, 32.86], [7.92, 4.67, 30.48], [0.12, 0.55, 41.18], [2.08, 10.36, 38.48], [0.12, 0.56, 35.72], [2.1, 10.35, 32.8], [0.11, 0.42, 29.1], [4.04, 0.55, 41.18], [6.0, 10.36, 38.48], [4.04, 0.56, 35.72], [6.03, 10.39, 32.9], [3.93, 0.63, 30.02], [7.96, 0.55, 41.18], [9.92, 10.36, 38.48], [7.96, 0.56, 35.72], [9.96, 10.39, 32.82], [8.03, 0.71, 30.07], [0.12, 8.39, 41.18], [2.08, 6.44, 38.48], [0.12, 8.4, 35.72], [2.07, 6.4, 33.1], [0.15, 8.08, 30.41], [4.04, 8.39, 41.18], [6.0, 6.44, 38.48], [4.04, 8.4, 35.72], [6.0, 6.55, 33.08], [4.07, 8.39, 30.04], [7.96, 8.39, 41.18], [9.92, 6.44, 38.48], [7.96, 8.4, 35.72], [9.92, 6.43, 33.07], [8.12, 8.45, 29.95]], "relaxed_positions_A": [[11.75, 11.76, 7.48], [2.91, 2.93, 6.82], [2.93, 2.94, 9.72], [11.75, 2.93, 9.92], [2.92, 11.76, 9.91], [0.0, 0.0, 12.79], [2.94, 2.94, 12.79], [2.94, 2.94, 15.73], [0.0, 2.94, 15.73], [2.94, 0.0, 15.73], [0.0, 0.0, 18.67], [2.94, 2.94, 18.67], [2.94, 2.94, 21.61], [0.0, 2.94, 21.61], [2.94, 0.0, 21.61], [11.6, 12.04, 23.93], [3.86, 1.97, 24.49], [2.42, 4.96, 26.66], [0.82, 2.23, 26.88], [3.69, -0.49, 27.66], [11.75, 5.88, 7.48], [2.91, 8.81, 6.82], [2.93, 8.82, 9.72], [11.75, 8.81, 9.92], [2.92, 5.88, 9.91], [0.0, 5.88, 12.79], [2.94, 8.82, 12.79], [2.94, 8.82, 15.73], [0.0, 8.82, 15.73], [2.94, 5.88, 15.73], [0.0, 5.88, 18.67], [2.94, 8.82, 18.67], [2.94, 8.82, 21.61], [0.0, 8.82, 21.61], [2.94, 5.88, 21.61], [-0.4, 5.98, 24.06], [0.97, 9.47, 25.84], [0.42, 13.12, 30.88], [-1.75, 6.75, 27.47], [4.0, 7.56, 27.2], [5.87, 11.76, 7.48], [8.79, 2.93, 6.82], [8.81, 2.94, 9.72], [5.87, 2.93, 9.92], [8.8, 11.76, 9.91], [5.88, 0.0, 12.79], [8.82, 2.94, 12.79], [8.82, 2.94, 15.73], [5.88, 2.94, 15.73], [8.82, 0.0, 15.73], [5.88, 0.0, 18.67], [8.82, 2.94, 18.67], [8.82, 2.94, 21.61], [5.88, 2.94, 21.61], [8.82, 0.0, 21.61], [6.79, -0.04, 24.73], [8.99, 2.95, 24.55], [6.57, 3.09, 28.73], [4.54, 1.09, 31.76], [9.81, -0.49, 27.3], [5.87, 5.88, 7.48], [8.79, 8.81, 6.82], [8.81, 8.82, 9.72], [5.87, 8.81, 9.92], [8.8, 5.88, 9.91], [5.88, 5.88, 12.79], [8.82, 8.82, 12.79], [8.82, 8.82, 15.73], [5.88, 8.82, 15.73], [8.82, 5.88, 15.73], [5.88, 5.88, 18.67], [8.82, 8.82, 18.67], [8.82, 8.82, 21.61], [5.88, 8.82, 21.61], [8.82, 5.88, 21.61], [6.18, 5.38, 24.54], [8.63, 8.62, 24.52], [12.47, 8.94, 30.48], [6.94, 10.86, 29.44], [6.8, 7.42, 29.32], [0.65, 5.11, 40.54], [2.61, 3.15, 37.85], [0.65, 5.12, 35.08], [2.56, 3.24, 32.29], [0.62, 4.05, 29.24], [4.57, 5.11, 40.54], [6.53, 3.15, 37.85], [4.57, 5.12, 35.08], [6.54, 3.25, 31.99], [4.54, 5.38, 29.16], [8.49, 5.11, 40.54], [10.45, 3.15, 37.85], [8.49, 5.12, 35.08], [10.32, 3.24, 32.45], [8.61, 5.17, 29.42], [0.65, 1.19, 40.54], [2.61, 10.99, 37.85], [0.65, 1.2, 35.08], [2.43, 10.95, 32.29], [0.84, -0.41, 28.24], [4.57, 1.19, 40.54], [6.53, 10.99, 37.85], [4.57, 1.2, 35.08], [6.69, 10.92, 32.34], [3.93, 2.29, 27.27], [8.49, 1.19, 40.54], [10.45, 10.99, 37.85], [8.49, 1.2, 35.08], [10.51, 10.91, 32.39], [8.99, 1.29, 29.44], [0.65, 9.03, 40.54], [2.61, 7.07, 37.85], [0.65, 9.04, 35.08], [2.62, 7.08, 32.24], [1.05, 7.52, 27.79], [4.57, 9.03, 40.54], [6.53, 7.07, 37.85], [4.57, 9.04, 35.08], [6.58, 7.1, 32.32], [4.36, 9.26, 29.52], [8.49, 9.03, 40.54], [10.45, 7.07, 37.85], [8.49, 9.04, 35.08], [10.58, 7.04, 32.3], [9.32, 9.07, 29.16]], "largest_force_eV_per_A": 0.06}, "notes_on_the_results": {"warnings": ["Alone, the slab of CsPbBr₃ carries a field, by which its bare levels were moved 0.19 eV.", "The Fermi level has reached r²SCAN's own conduction band, whose carriers hold it back, so the barriers are less sure. The edges are read just behind the relaxed atoms.", "The joined cell has rearranged, moving an atom of Pb in CsPbBr₃ by 6.0 Å and an atom of Ca in Ca by 2.6 Å, and another search could end elsewhere.", "The crystals have begun to react or mix, and the values include that. These atoms have lost at least half of their shortest bonds to their own crystal, and are bonded to the other: 10 Br of CsPbBr₃ (from Pb to Ca) and 4 Pb of CsPbBr₃ (from Br to Ca).", "The comparison with measurements had no search of the whole zone, and took every spin–orbit shift from r²SCAN, so it doesn't test how the edges of CsPbBr₃ are found here."], "why_null": "Values of electron_barrier_eV, hole_barrier_eV, interface_dipole_eV and other_endings that aren't known to be sound are left out."}, "run_times": ["structure search with the learned potential PET-MAD and D3 (125 atoms): 177 s on 16 vCPUs (Intel Xeon).", "r²SCAN+rVV10 potentials and edges of a bulk crystal in our DFT code (5 atoms): 4 s on 16 vCPUs (AMD EPYC).", "HSE06 band edges of a bulk crystal in our DFT code (5 atoms): 9 s on 16 vCPUs (AMD EPYC).", "r²SCAN+rVV10 relaxation of a slab in our DFT code, 6 runs (80 to 125 atoms): 97 to 1,469 s each on 16 vCPUs (AMD EPYC).", "r²SCAN+rVV10 single point of a slab in our DFT code, 2 runs (125 atoms): 293 to 350 s each on 60 vCPUs (Intel Xeon).", "r²SCAN+rVV10 single point of a slab in our DFT code, 2 runs (80 atoms): 174 to 192 s each on 16 vCPUs (Intel Xeon).", "r²SCAN+rVV10 relaxation of a slab in our DFT code (45 atoms): 116 s on 16 vCPUs (Intel Xeon).", "r²SCAN+rVV10 single point of a slab in our DFT code (45 atoms): 142 s on 16 vCPUs (AMD EPYC).", "HSE06 band edges of CsPbBr₃, at listed points and over the zone, in our DFT code (5 atoms): 12 s on 16 vCPUs (Intel Xeon).", "HSE06 band edges of CsPbBr₃ over the zone, without and with spin–orbit coupling, each started from r²SCAN, in our DFT code (5 atoms): 129 s on 16 vCPUs (Intel Xeon)."]}